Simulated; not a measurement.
{"material": "Ia-3 In₂O₃(100) on I4/mmm SrO₂(001)", "family": "junctions of semiconductors and insulators", "design": {"substrate": "SrO2", "film": "In2O3", "fit": 1}, "method": "One abrupt interface between two stoichiometric slabs in vacuum, at 0 K, with the film strained to the substrate. Indices are on the axes of each space group's standard setting. Each crystal was relaxed beforehand in r²SCAN+rVV10 in VASP. The learned potential PET-MAD ranked its faces and endings, and with D3 chose the arrangement, and but for magnetic metals and some other magnets set the film's thinning and inner displacements and each slab's far face, which DFT holds as they are. r²SCAN+rVV10 in our DFT code (PAW, 480 eV, dipole correction) relaxed up to 6 Å on each side of the interface, and the same atoms of each slab alone, for up to three pairs of endings. The values are those of the pair with the highest work of separation less the cost of its two cuts, which is the potential's less what the bare slabs gain in DFT. That pair's bare film is then compared, by its shape, with a table, made once beforehand, of the substrates that this library's calculations relaxed for the same cut of its face. Here the most like of them lies clearly above the lowest in a cell that tiles this one, of those with no more paired anions. So the film is also started from that lowest slab, strained to fit, and relaxed and run in the same way as the search's. It ends 0.47 J/m² lower, so the work of separation, the film's bare levels and the dipole are that film's. The field that carries the film's band edges to the interface in the joined cell is still fitted with the search's own film. Band edges are those of the unstrained bulk crystals in HSE06, plus any spin–orbit shift, lined up by the atoms' potentials in each slab's middle, and followed to the interface along any field there. The spin–orbit shifts of SrO₂ and In₂O₃ are from r²SCAN in VASP.", "check_against_measurements": {"summary": "The valence offsets were compared with published measurements on 103 pairs, whatever face was measured, and the conduction offsets on 40, many of them derived from measured gaps. They were 0.91 and 0.93 eV off (root mean square). Half of the valence offsets were within 0.38 eV, but 19 missed by over 1 eV, and the worst by 3.9 eV. Sorted afterwards, those with a face that is said to be made neutral by a partly filled plane, or with a warning of a field, did no better than predicting no change, and those with a gap of over 6 eV were about 1.2 eV off. The work and the dipole are unchecked. About a fifth of the library was added after this comparison: most of its magnets, ordered alloys and semimetals, every crystal of over 24 atoms, and those with Pr, Nd or a noble gas.", "properties": {"valence offset": {"bar": "missed, with a mean error in a change of 0.92 eV, against a bar of 0.35 and 1.76 for predicting no change", "least_change_taken_as_resolved": "0.95 eV"}, "conduction offset": {"bar": "missed, with a mean error in a change of 0.70 eV, against a bar of 0.35 and 1.42 for predicting no change", "least_change_taken_as_resolved": "0.95 eV"}}}, "known_limit": "Our DFT code often warns that a k-mesh, which is shifted off Γ, lacks the crystal's symmetry. For 107 bulk crystals with that warning, the HSE06 gaps were within 0.1 eV of VASP's. Its effect on the slabs is untested.", "warnings": ["Only those faces of In₂O₃ that have small cells were tried, so it may have one of lower energy.", "Nothing tests how far the two crystals would react in time, or whether this interface could be grown. Other faces, endings or oxygen contents can give very different values."], "caution": "Some of these results are doubtful; see the notes after them.", "substrate": {"formula": "SrO2", "space_group": "I4/mmm", "lattice_lengths_A": [3.532, 3.532, 6.64], "face": "(001)", "cells_in_the_ending": 1, "outer_planes_before_relaxing": "O, Sr at 0.7 Å, O at 1.5 Å", "on_the_relaxed_bare_face": "each element's outermost atom lies at a depth of 0.0 Å for O and 0.8 Å for Sr", "hse06_gap_eV": 4.7, "r2scan_rvv10_gap_without_spin_orbit_coupling_eV": 3.46, "spin_orbit_coupling_included": true, "bare_ionisation_energy_eV": 5.97, "bare_electron_affinity_eV": 1.27}, "film": {"formula": "In2O3", "space_group": "Ia-3", "lattice_lengths_A": [10.15, 10.15, 10.15], "face": "(100)", "cells_in_the_ending": 1, "outer_planes_before_relaxing": "O, In₂ at 1.2 Å, In₂ at 1.5 Å, O₇ at 2.4 Å (the cut goes through a plane of O₈, and leaves it partly filled, with O)", "on_the_relaxed_bare_face": "each element's outermost atom lies at a depth of 0.0 Å for O and 1.2 Å for In", "note": "The lattice lengths are the unstrained crystal's, and the bare levels the strained film's.", "hse06_gap_eV": 2.6, "r2scan_rvv10_gap_without_spin_orbit_coupling_eV": 1.61, "spin_orbit_coupling_included": true, "bare_ionisation_energy_eV": 8.2, "bare_electron_affinity_eV": 5.6}, "fit": "1 cell of In₂O₃(100) on 8 of SrO₂(001), with [010] along [110], in 99.8 Å² and 304 atoms; the film is strained by −1.6% and −1.6% in the plane and +1.6% along its normal", "values": {"valence_offset_eV": -0.36, "conduction_offset_eV": -2.46, "work_of_separation_J_per_m2": 0.63, "shortest_distance_across_A": 2.17, "interface_dipole_eV": 1.87, "alignment": "staggered (type II), with the lower conduction edge in In₂O₃ and the higher valence edge in SrO₂"}, "standard_errors": {"valence_offset_eV": 0.27, "conduction_offset_eV": 0.27, "work_of_separation_J_per_m2": 0.13, "shortest_distance_across_A": 0.04, "interface_dipole_eV": 0.14}, "definitions": {"valence_offset_eV": "The film's valence edge less the substrate's.", "conduction_offset_eV": "The film's conduction edge less the substrate's.", "work_of_separation_J_per_m2": "The energy to part the interface into two relaxed slabs, with the film still strained.", "shortest_distance_across_A": "The shortest distance between an atom of the substrate and one of the film.", "interface_dipole_eV": "How far joining raises the film's levels against the substrate's, from where a common vacuum level puts them.", "standard_errors": "Rough allowances for tied endings or joined cells, a field in a slab, charge in r²SCAN's bands or a semimetal's gap on the k-mesh. They aren't statistical, and leave out the method's own error."}, "search": ["the learned potential PET-MAD, with D3's dispersion, relaxed 32 placings of 2 pairs of endings, and has a work of separation of 1.06 J/m² for this one, against its own bare slabs", "SrO₂ ends, before relaxing and in one cell of its face, in O, Sr at 0.7 Å, O at 1.5 Å", "In₂O₃ ends, before relaxing and in one cell of its face, in O, In₂ at 1.2 Å, In₂ at 1.5 Å, O₇ at 2.4 Å (the cut goes through a plane of O₈, and leaves it partly filled, with O)"], "other_endings": ["with In₂O₃ ending in O₂, In₂ at 1.2 Å, In₂ at 1.5 Å, O₆ at 2.3 Å (the cut goes through a plane of O₈, and leaves it partly filled, with O₂), the search's own cells rank 0.04 J/m² behind in the same DFT, and that pair was taken no further", "another pair of endings ties with the first, in this ranking or in the potential's alone, so its values could have come first"], "bonding": "shortest distance across 2.17 Å (In–O, the film's atom first); contacts within 1.17 times their covalent radii and 0.7 Å of both atoms' shortest: In–O 3.0 per nm² at 2.17–2.21 Å, O–Sr 5.0 per nm² at 2.32–2.99 Å", "structure": {"cell_A": [[7.063, 7.063, 0.0], [-7.063, 7.063, 0.0], [0.0, 0.0, 56.0]], "symbols": "O Sr O O Sr O O Sr O O Sr O O Sr O O Sr O O Sr O O Sr O O Sr O O Sr O O Sr O O Sr O O Sr O O Sr O O Sr O O Sr O O Sr O O Sr O O Sr O O Sr O O Sr O O Sr O O Sr O O Sr O O Sr O O Sr O O Sr O O Sr O O Sr O O Sr O O Sr O O Sr O O Sr O O Sr O O Sr O O Sr O O Sr O O Sr O O Sr O O Sr O O Sr O O Sr O O Sr O O Sr O O Sr O O Sr O O Sr O O Sr O O In In In In O O O O O O O O O O O In In In In In In In In O O O O O O O O O O O O In In In In In In In In O O O O O O O O O O O O In In In In In In In In O O O O O O O O O O O O In In In In In In In In O O O O O O O O O O O O In In In In In In In In O O O O O O O O O O O O In In In In In In In In O O O O O O O O O O O O In In In In In In In In O O O O O O O O O O O In In In In O", "substrate_atoms": 144, "positions_from_the_learned_potential_A": [[-0.0, 7.06, 7.22], [-1.77, 5.29, 8.02], [-0.0, 7.06, 8.73], [-1.78, 5.3, 10.57], [3.53, 10.6, 11.32], [-1.77, 5.3, 12.06], [-3.53, 3.53, 13.89], [-1.77, 5.3, 14.64], [-3.53, 3.53, 15.38], [-1.77, 5.3, 17.21], [-3.53, 3.53, 17.96], [-1.77, 5.3, 18.7], [-3.53, 3.53, 20.53], [-1.78, 5.29, 21.34], [3.51, 10.54, 22.02], [-1.56, 5.09, 23.88], [-3.45, 3.7, 24.54], [-1.78, 5.35, 25.35], [-0.0, 10.59, 7.22], [-1.77, 8.82, 8.02], [-0.0, 10.59, 8.73], [-1.78, 8.83, 10.57], [-3.54, 7.06, 11.32], [-1.77, 8.83, 12.06], [-3.53, 7.06, 13.89], [-1.77, 8.83, 14.64], [-3.53, 7.06, 15.38], [-1.77, 8.83, 17.21], [-3.53, 7.06, 17.96], [-1.77, 8.83, 18.7], [-3.53, 7.06, 20.53], [-1.79, 8.8, 21.27], [-3.52, 7.09, 22.03], [-1.77, 8.83, 23.83], [-3.38, 7.49, 26.66], [-1.73, 8.94, 25.33], [-3.54, 10.59, 7.22], [-5.3, 8.82, 8.02], [-3.53, 10.59, 8.73], [1.76, 1.77, 10.57], [7.06, 7.06, 11.32], [1.77, 1.77, 12.06], [0.0, 0.0, 13.89], [1.77, 1.77, 14.64], [0.0, 0.0, 15.38], [1.77, 1.77, 17.21], [0.0, 0.0, 17.96], [1.77, 1.77, 18.7], [0.0, 0.0, 20.53], [-5.32, 8.8, 21.35], [-0.04, 14.08, 22.03], [1.47, 1.94, 24.1], [-6.85, 6.98, 24.87], [1.79, 1.96, 25.57], [3.53, 7.06, 7.22], [1.76, 5.29, 8.02], [3.53, 7.06, 8.73], [1.76, 5.3, 10.57], [-0.0, 3.53, 11.32], [1.77, 5.3, 12.06], [0.0, 3.53, 13.89], [1.77, 5.3, 14.64], [0.0, 3.53, 15.38], [1.77, 5.3, 17.21], [0.0, 3.53, 17.96], [1.77, 5.3, 18.7], [0.0, 3.53, 20.53], [1.73, 5.28, 21.16], [0.06, 3.56, 22.03], [1.68, 5.31, 24.51], [-0.19, 3.47, 25.18], [1.59, 5.82, 25.92], [3.53, 10.59, 7.22], [1.76, 8.82, 8.02], [3.53, 10.59, 8.73], [1.76, 8.83, 10.57], [-0.0, 7.06, 11.32], [1.77, 8.83, 12.06], [0.0, 7.06, 13.89], [1.77, 8.83, 14.64], [0.0, 7.06, 15.38], [1.77, 8.83, 17.21], [0.0, 7.06, 17.96], [1.77, 8.83, 18.7], [0.0, 7.06, 20.53], [1.78, 8.84, 21.21], [0.09, 7.08, 22.01], [1.73, 8.62, 24.02], [-0.25, 7.0, 24.48], [1.89, 9.02, 25.45], [-3.54, 7.06, 7.22], [1.76, 12.35, 8.02], [-3.53, 7.06, 8.73], [1.76, 12.37, 10.57], [-0.0, 10.6, 11.32], [-5.3, 5.3, 12.06], [0.0, 10.6, 13.89], [-5.3, 5.3, 14.64], [0.0, 10.6, 15.38], [-5.3, 5.3, 17.21], [0.0, 10.6, 17.96], [-5.3, 5.3, 18.7], [0.0, 10.6, 20.53], [-5.25, 5.35, 21.36], [0.01, 10.62, 22.0], [1.75, 12.26, 24.01], [0.02, 10.47, 24.41], [-4.68, 5.71, 25.26], [-0.0, 14.12, 7.22], [-1.77, 12.35, 8.02], [-0.0, 14.12, 8.73], [5.29, 5.3, 10.57], [3.53, 3.53, 11.32], [5.3, 5.3, 12.06], [3.53, 3.53, 13.89], [5.3, 5.3, 14.64], [3.53, 3.53, 15.38], [5.3, 5.3, 17.21], [3.53, 3.53, 17.96], [5.3, 5.3, 18.7], [3.53, 3.53, 20.53], [-1.75, 12.37, 21.22], [3.5, 3.6, 22.0], [-1.81, 12.28, 24.2], [-3.61, 10.37, 24.35], [4.53, 5.14, 25.51], [-0.0, 3.52, 7.22], [5.29, 8.82, 8.02], [-0.0, 3.53, 8.73], [5.29, 8.83, 10.57], [3.53, 7.06, 11.32], [5.3, 8.83, 12.06], [3.53, 7.06, 13.89], [-1.77, 1.77, 14.64], [3.53, 7.06, 15.38], [-1.77, 1.77, 17.21], [3.53, 7.06, 17.96], [-1.77, 1.77, 18.7], [3.53, 7.06, 20.53], [-1.72, 1.78, 21.36], [3.5, 7.0, 22.01], [-1.75, 1.8, 23.94], [3.62, 7.08, 24.44], [5.25, 8.66, 25.43], [-0.18, 0.97, 48.78], [-2.22, 4.7, 47.36], [-5.66, 8.33, 47.58], [-1.83, 8.18, 47.05], [5.45, 7.86, 47.32], [-3.79, 7.47, 47.18], [5.31, 5.88, 46.52], [-1.42, 3.01, 46.74], [0.16, 8.34, 46.62], [-4.01, 4.51, 46.42], [1.77, 2.95, 46.45], [1.8, 5.68, 46.42], [3.69, 8.17, 46.26], [-2.03, 9.92, 46.01], [0.1, 0.88, 45.91], [-1.65, 6.25, 46.14], [0.04, 2.87, 45.12], [3.51, 6.21, 45.37], [-0.13, 9.74, 45.06], [-3.69, 6.24, 45.15], [0.37, 6.56, 45.27], [-0.39, 13.21, 44.98], [-3.84, 9.73, 45.02], [3.68, 9.9, 45.13], [3.57, 4.44, 44.07], [1.83, 9.72, 44.15], [-0.15, 4.77, 44.14], [-5.54, 6.34, 44.11], [-0.41, 8.06, 43.78], [-3.31, 7.95, 43.9], [-1.7, 2.47, 43.82], [5.07, 6.65, 43.72], [-3.35, 4.67, 43.73], [1.96, 6.62, 43.74], [1.55, 2.59, 43.6], [-0.31, 11.41, 43.79], [1.72, 11.58, 42.9], [1.7, 4.66, 42.9], [-2.08, 11.87, 42.54], [-5.14, 7.85, 42.56], [-1.59, 4.31, 42.59], [1.45, 8.27, 42.55], [5.22, 8.1, 42.22], [-1.85, 8.06, 42.24], [3.19, 7.9, 41.43], [-2.02, 6.05, 41.43], [-1.67, 10.11, 41.43], [0.19, 1.19, 41.43], [0.25, 4.45, 41.35], [3.13, 4.64, 41.35], [1.59, 10.17, 41.35], [-5.28, 5.98, 41.35], [-3.68, 8.25, 41.0], [-2.01, 2.85, 41.0], [0.0, 7.91, 41.0], [5.39, 6.24, 41.0], [-0.08, 9.84, 39.99], [-3.61, 6.31, 39.99], [-0.08, 2.78, 39.99], [3.46, 6.31, 39.99], [0.17, 13.62, 39.99], [-0.32, 6.07, 39.99], [3.21, 9.6, 39.99], [-3.36, 10.08, 39.99], [-3.53, 4.38, 38.99], [1.86, 2.71, 38.99], [-0.15, 11.78, 38.99], [1.52, 6.38, 38.99], [-0.4, 1.11, 38.64], [3.78, 7.99, 38.64], [-1.74, 9.51, 38.64], [-1.94, 6.64, 38.64], [3.72, 4.73, 38.56], [-5.2, 6.58, 38.56], [1.51, 9.58, 38.56], [-0.34, 4.37, 38.56], [1.69, 4.55, 37.76], [1.69, 11.61, 37.76], [-2.07, 4.79, 37.41], [1.93, 7.84, 37.42], [-1.61, 11.37, 37.42], [-5.61, 8.32, 37.42], [-1.84, 8.08, 37.07], [5.22, 8.08, 37.07], [-3.87, 7.9, 36.27], [5.04, 6.05, 36.27], [-1.67, 3.05, 36.27], [0.19, 8.26, 36.27], [0.25, 11.52, 36.2], [-3.93, 4.64, 36.19], [1.59, 3.11, 36.19], [1.79, 5.98, 36.19], [3.38, 8.25, 35.84], [-2.01, 9.91, 35.84], [0.0, 0.85, 35.84], [-1.67, 6.24, 35.84], [-0.08, 2.78, 34.84], [3.46, 6.31, 34.84], [-0.08, 9.84, 34.84], [-3.61, 6.31, 34.84], [0.17, 6.55, 34.84], [-0.32, 13.13, 34.84], [-3.85, 9.6, 34.84], [3.7, 10.08, 34.84], [3.53, 4.38, 33.83], [1.86, 9.77, 33.83], [-0.15, 4.71, 33.83], [-5.54, 6.38, 33.83], [-0.4, 8.17, 33.48], [-3.28, 7.99, 33.48], [-1.74, 2.45, 33.48], [5.13, 6.64, 33.48], [-3.34, 4.73, 33.4], [1.87, 6.58, 33.4], [1.51, 2.52, 33.4], [-0.34, 11.43, 33.4], [1.69, 11.58, 32.62], [1.69, 4.57, 32.59], [-2.07, 11.84, 32.27], [-5.12, 7.84, 32.29], [-1.6, 4.32, 32.27], [1.43, 8.31, 32.25], [5.23, 8.11, 31.92], [-1.85, 8.02, 31.93], [3.21, 7.96, 31.16], [-2.07, 6.01, 31.14], [-1.69, 10.07, 31.17], [0.21, 1.23, 30.99], [0.26, 4.55, 31.01], [3.15, 4.68, 31.02], [1.56, 10.14, 31.02], [-5.24, 5.98, 31.12], [-3.7, 8.23, 30.74], [-1.96, 2.87, 30.66], [-0.02, 7.83, 30.68], [5.42, 6.3, 30.71], [-0.17, 9.72, 29.69], [-3.63, 6.29, 29.68], [0.01, 2.9, 29.7], [3.47, 6.4, 29.75], [0.26, 13.57, 29.82], [-0.51, 6.05, 29.52], [3.23, 9.68, 29.68], [-3.37, 10.04, 29.74], [-3.73, 4.4, 28.63], [1.9, 2.71, 28.69], [-0.17, 11.75, 28.96], [1.44, 6.41, 28.65], [3.79, 8.05, 28.38], [-1.88, 9.59, 28.28], [-2.05, 6.79, 28.41], [3.71, 4.92, 28.24], [-5.31, 6.73, 28.29], [1.32, 9.59, 28.16], [-0.32, 4.22, 28.1], [1.71, 4.53, 27.7], [1.57, 11.74, 27.6], [2.02, 7.89, 27.32], [-1.58, 11.42, 27.36], [0.06, 11.92, 26.25]], "relaxed_positions_A": [[-0.0, 7.06, 7.22], [-1.77, 5.29, 8.02], [-0.0, 7.06, 8.73], [-1.78, 5.3, 10.57], [3.53, 10.6, 11.32], [-1.77, 5.3, 12.06], [-3.53, 3.53, 13.89], [-1.77, 5.3, 14.64], [-3.53, 3.53, 15.38], [-1.77, 5.3, 17.21], [-3.53, 3.53, 17.96], [-1.77, 5.3, 18.7], [-3.53, 3.53, 20.53], [-1.78, 5.3, 21.35], [3.5, 10.55, 22.01], [-1.55, 5.07, 23.87], [-3.44, 3.68, 24.53], [-1.76, 5.36, 25.33], [-0.0, 10.59, 7.22], [-1.77, 8.82, 8.02], [-0.0, 10.59, 8.73], [-1.78, 8.83, 10.57], [-3.54, 7.06, 11.32], [-1.77, 8.83, 12.06], [-3.53, 7.06, 13.89], [-1.77, 8.83, 14.64], [-3.53, 7.06, 15.38], [-1.77, 8.83, 17.21], [-3.53, 7.06, 17.96], [-1.77, 8.83, 18.7], [-3.53, 7.06, 20.53], [-1.79, 8.8, 21.27], [-3.52, 7.1, 22.02], [-1.78, 8.82, 23.82], [-3.35, 7.44, 26.56], [-1.73, 8.96, 25.32], [-3.54, 10.59, 7.22], [-5.3, 8.82, 8.02], [-3.53, 10.59, 8.73], [1.76, 1.77, 10.57], [7.06, 7.06, 11.32], [1.77, 1.77, 12.06], [0.0, 0.0, 13.89], [1.77, 1.77, 14.64], [0.0, 0.0, 15.38], [1.77, 1.77, 17.21], [0.0, 0.0, 17.96], [1.77, 1.77, 18.7], [0.0, 0.0, 20.53], [-5.32, 8.8, 21.34], [-0.03, 14.09, 22.03], [1.46, 1.94, 24.12], [-6.85, 6.97, 24.86], [1.78, 1.99, 25.59], [3.53, 7.06, 7.22], [1.76, 5.29, 8.02], [3.53, 7.06, 8.73], [1.76, 5.3, 10.57], [-0.0, 3.53, 11.32], [1.77, 5.3, 12.06], [0.0, 3.53, 13.89], [1.77, 5.3, 14.64], [0.0, 3.53, 15.38], [1.77, 5.3, 17.21], [0.0, 3.53, 17.96], [1.77, 5.3, 18.7], [0.0, 3.53, 20.53], [1.73, 5.28, 21.15], [0.06, 3.57, 22.02], [1.68, 5.3, 24.52], [-0.21, 3.45, 25.18], [1.63, 5.86, 25.91], [3.53, 10.59, 7.22], [1.76, 8.82, 8.02], [3.53, 10.59, 8.73], [1.76, 8.83, 10.57], [-0.0, 7.06, 11.32], [1.77, 8.83, 12.06], [0.0, 7.06, 13.89], [1.77, 8.83, 14.64], [0.0, 7.06, 15.38], [1.77, 8.83, 17.21], [0.0, 7.06, 17.96], [1.77, 8.83, 18.7], [0.0, 7.06, 20.53], [1.78, 8.85, 21.21], [0.08, 7.09, 22.01], [1.73, 8.61, 24.01], [-0.24, 7.0, 24.45], [1.87, 9.02, 25.44], [-3.54, 7.06, 7.22], [1.76, 12.35, 8.02], [-3.53, 7.06, 8.73], [1.76, 12.37, 10.57], [-0.0, 10.6, 11.32], [-5.3, 5.3, 12.06], [0.0, 10.6, 13.89], [-5.3, 5.3, 14.64], [0.0, 10.6, 15.38], [-5.3, 5.3, 17.21], [0.0, 10.6, 17.96], [-5.3, 5.3, 18.7], [0.0, 10.6, 20.53], [-5.25, 5.35, 21.35], [0.02, 10.63, 22.0], [1.75, 12.24, 24.02], [0.02, 10.47, 24.37], [-4.67, 5.69, 25.26], [-0.0, 14.12, 7.22], [-1.77, 12.35, 8.02], [-0.0, 14.12, 8.73], [5.29, 5.3, 10.57], [3.53, 3.53, 11.32], [5.3, 5.3, 12.06], [3.53, 3.53, 13.89], [5.3, 5.3, 14.64], [3.53, 3.53, 15.38], [5.3, 5.3, 17.21], [3.53, 3.53, 17.96], [5.3, 5.3, 18.7], [3.53, 3.53, 20.53], [-1.76, 12.37, 21.22], [3.49, 3.61, 21.99], [-1.81, 12.27, 24.16], [-3.61, 10.37, 24.34], [4.54, 5.15, 25.48], [-0.0, 3.52, 7.22], [5.29, 8.82, 8.02], [-0.0, 3.53, 8.73], [5.29, 8.83, 10.57], [3.53, 7.06, 11.32], [5.3, 8.83, 12.06], [3.53, 7.06, 13.89], [-1.77, 1.77, 14.64], [3.53, 7.06, 15.38], [-1.77, 1.77, 17.21], [3.53, 7.06, 17.96], [-1.77, 1.77, 18.7], [3.53, 7.06, 20.53], [-1.72, 1.79, 21.37], [3.49, 7.0, 22.0], [-1.73, 1.78, 23.92], [3.62, 7.07, 24.4], [5.21, 8.66, 25.41], [-0.18, 0.98, 48.74], [-2.23, 4.71, 47.32], [-5.66, 8.34, 47.55], [-1.84, 8.18, 47.01], [5.45, 7.86, 47.28], [-3.79, 7.48, 47.14], [5.31, 5.88, 46.48], [-1.42, 3.01, 46.7], [0.16, 8.34, 46.59], [-4.02, 4.51, 46.38], [1.76, 2.96, 46.42], [1.8, 5.69, 46.38], [3.69, 8.18, 46.22], [-2.03, 9.92, 45.97], [0.09, 0.88, 45.87], [-1.65, 6.25, 46.1], [0.04, 2.88, 45.09], [3.5, 6.21, 45.33], [-0.13, 9.74, 45.02], [-3.7, 6.25, 45.12], [0.37, 6.56, 45.23], [-0.4, 13.22, 44.94], [-3.84, 9.74, 44.98], [3.68, 9.9, 45.09], [3.56, 4.44, 44.03], [1.83, 9.73, 44.11], [-0.15, 4.78, 44.11], [-5.55, 6.35, 44.08], [-0.42, 8.07, 43.74], [-3.31, 7.95, 43.86], [-1.7, 2.48, 43.78], [5.07, 6.65, 43.68], [-3.35, 4.68, 43.69], [1.95, 6.63, 43.7], [1.55, 2.6, 43.56], [-0.32, 11.42, 43.75], [1.72, 11.58, 42.86], [1.7, 4.66, 42.86], [-2.08, 11.87, 42.5], [-5.15, 7.86, 42.52], [-1.59, 4.32, 42.55], [1.45, 8.27, 42.52], [5.21, 8.1, 42.18], [-1.86, 8.06, 42.2], [3.19, 7.9, 41.39], [-2.02, 6.05, 41.39], [-1.67, 10.11, 41.39], [0.18, 1.2, 41.39], [0.25, 4.46, 41.32], [3.13, 4.64, 41.31], [1.59, 10.18, 41.31], [-5.28, 5.99, 41.31], [-3.68, 8.25, 40.96], [-2.01, 2.86, 40.96], [-0.0, 7.92, 40.96], [5.39, 6.25, 40.96], [-0.08, 9.85, 39.96], [-3.61, 6.32, 39.96], [-0.08, 2.79, 39.96], [3.45, 6.32, 39.96], [0.17, 13.62, 39.96], [-0.32, 6.08, 39.96], [3.21, 9.61, 39.96], [-3.37, 10.09, 39.96], [-3.53, 4.39, 38.95], [1.86, 2.71, 38.95], [-0.15, 11.78, 38.95], [1.52, 6.39, 38.95], [-0.41, 1.11, 38.6], [3.78, 7.99, 38.6], [-1.75, 9.52, 38.6], [-1.94, 6.64, 38.6], [3.72, 4.73, 38.52], [-5.2, 6.58, 38.52], [1.51, 9.58, 38.52], [-0.34, 4.37, 38.52], [1.69, 4.55, 37.72], [1.69, 11.61, 37.72], [-2.08, 4.79, 37.38], [1.92, 7.84, 37.38], [-1.61, 11.38, 37.38], [-5.61, 8.32, 37.38], [-1.84, 8.08, 37.04], [5.22, 8.08, 37.04], [-3.87, 7.9, 36.23], [5.04, 6.05, 36.23], [-1.67, 3.05, 36.23], [0.18, 8.26, 36.23], [0.25, 11.52, 36.16], [-3.94, 4.64, 36.16], [1.59, 3.11, 36.16], [1.78, 5.99, 36.16], [3.38, 8.25, 35.8], [-2.01, 9.92, 35.8], [-0.0, 0.85, 35.8], [-1.68, 6.25, 35.8], [-0.08, 2.79, 34.8], [3.45, 6.32, 34.8], [-0.08, 9.85, 34.8], [-3.61, 6.32, 34.8], [0.17, 6.56, 34.8], [-0.32, 13.14, 34.8], [-3.85, 9.61, 34.8], [3.7, 10.09, 34.8], [3.53, 4.39, 33.79], [1.86, 9.78, 33.79], [-0.15, 4.72, 33.79], [-5.55, 6.39, 33.79], [-0.41, 8.18, 33.44], [-3.28, 7.99, 33.44], [-1.75, 2.46, 33.44], [5.12, 6.64, 33.44], [-3.35, 4.73, 33.36], [1.86, 6.58, 33.36], [1.51, 2.52, 33.36], [-0.34, 11.44, 33.36], [1.69, 11.58, 32.57], [1.69, 4.57, 32.55], [-2.07, 11.85, 32.22], [-5.12, 7.85, 32.24], [-1.6, 4.33, 32.22], [1.42, 8.31, 32.21], [5.23, 8.11, 31.88], [-1.85, 8.03, 31.88], [3.2, 7.96, 31.12], [-2.07, 6.02, 31.1], [-1.69, 10.07, 31.13], [0.21, 1.24, 30.95], [0.25, 4.55, 30.97], [3.15, 4.68, 30.99], [1.56, 10.15, 30.99], [-5.24, 5.99, 31.08], [-3.7, 8.24, 30.7], [-1.97, 2.87, 30.61], [-0.03, 7.84, 30.64], [5.42, 6.31, 30.67], [-0.16, 9.73, 29.64], [-3.63, 6.3, 29.63], [-0.01, 2.9, 29.66], [3.48, 6.4, 29.7], [0.26, 13.57, 29.77], [-0.51, 6.06, 29.49], [3.22, 9.68, 29.63], [-3.37, 10.05, 29.69], [-3.73, 4.41, 28.61], [1.88, 2.73, 28.67], [-0.17, 11.75, 28.91], [1.46, 6.42, 28.64], [3.81, 8.04, 28.33], [-1.87, 9.58, 28.24], [-2.04, 6.79, 28.36], [3.71, 4.9, 28.2], [-5.32, 6.73, 28.24], [1.34, 9.58, 28.14], [-0.33, 4.24, 28.06], [1.71, 4.54, 27.66], [1.58, 11.74, 27.55], [2.04, 7.88, 27.27], [-1.58, 11.4, 27.3], [0.06, 11.91, 26.22]], "largest_force_eV_per_A": 0.046}, "notes_on_the_results": {"warnings": ["Alone, the slab of In₂O₃ has states deep in its gap, as a face that isn't fully reconstructed does. Its bare levels, the dipole and the work may therefore be far from a real surface's, and so may the line-up where the crystals hardly bond.", "The joined cell has rearranged, moving an atom of Sr in SrO₂ by 2.0 Å, and another search could end elsewhere.", "The crystals have begun to react or mix, and the values include that. These atoms have lost at least half of their shortest bonds to their own crystal, and are bonded to the other: 1 Sr of SrO₂ (from O to O).", "Alone, the slab of In₂O₃ has rearranged, moving an atom of O by 2.9 Å. Its bare levels are that slab's, and the work is measured against it.", "The joined cell is the search's own, and wasn't started again from the lower bare film, so it may not be the lowest. A lower one would have a higher work, and could have another line-up and dipole.", "The comparison with measurements had each search's own bare slabs and joined cell, so it doesn't test a work that is found this way."]}, "run_times": ["structure search with the learned potential PET-MAD and D3 (304 atoms): 806 s on 16 vCPUs (Intel Xeon).", "r²SCAN+rVV10 potentials and edges of a bulk crystal in our DFT code, 2 runs (3 to 40 atoms): 7 to 42 s each on 16 vCPUs (Intel Xeon).", "HSE06 band edges of a bulk crystal in our DFT code (3 atoms): 8 s on 16 vCPUs (Intel Xeon).", "HSE06 band edges of a bulk crystal in our DFT code (40 atoms): 15 s on 60 vCPUs (AMD EPYC).", "r²SCAN+rVV10 relaxation of a slab in our DFT code, 5 runs (144 to 304 atoms): 112 to 2,926 s each on 16 vCPUs (Intel Xeon).", "r²SCAN+rVV10 single point of a slab in our DFT code, 5 runs (144 to 304 atoms): 76 to 529 s each on 16 vCPUs (Intel Xeon).", "r²SCAN+rVV10 relaxation of the film that starts from the table's slab in our DFT code (160 atoms): 163 s on 16 vCPUs (Intel Xeon).", "r²SCAN+rVV10 single point of the film that starts from the table's slab in our DFT code (160 atoms): 93 s on 16 vCPUs (Intel Xeon).", "HSE06 band edges of SrO₂, at listed points and over the zone, in our DFT code (3 atoms): 11 s on 16 vCPUs (Intel Xeon).", "HSE06 band edges of In₂O₃, at listed points and over the zone, in our DFT code (40 atoms): 23 s on 16 vCPUs (Intel Xeon)."]}